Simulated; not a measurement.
{"property": "nucleation of a metal on a surface: a small cluster", "metal": "Re", "atoms": 2, "substrate": "Si(111), with one H on each top Si atom", "series": ["Re clusters on Si(111), with one H on each top Si atom, by the number of atoms", "Clusters of 2 atoms on Si(111), with one H on each top Si atom, by the metal", "Clusters of 2 Re atoms, by the substrate"], "slab": "The slab was cut from the bulk crystal, with 3 bilayers and an H-capped back. The lowest bilayer and its H are held. Its cell has 72 atoms.", "method": "Plane-wave PAW DFT, with a dipole correction, a 2×2 k-mesh and 0.03 eV of Gaussian smearing, from which the energies are extrapolated to none. r²SCAN+rVV10 (cutoff 510 eV) chose the structures. PBEsol (510 eV) and rev-vdW-DF2 (510 eV) relaxed those again wherever they give a value, with no wider search. All are on r²SCAN+rVV10's lattice. HSE06+D3(BJ) (510 eV) gives single points on r²SCAN+rVV10's structures. In the DFT code each final energy had a search for lower electronic states with collinear spins, which doesn't try every magnetic order. There is no spin–orbit, zero-point or thermal term, and no vibrations were calculated. The free atom is in each method's lowest state, which needn't be the real atom's.", "search": "The learned potentials PET-MAD-S v1.6.0 and PET-OMat-S v1.0.0 (with D3) and a third one relaxed 486 random, grown and altered starts, some of them as deep as the lone adatom, and any that split or came within 4.3 Å of its periodic image was dropped. r²SCAN+rVV10 at 450 eV on a 1×1 k-mesh shifted off Γ began to relax 12 of their low structures, and went on with 6, of which 2 had the full settings. A potential also chose some of the relaxations' steps, but every structure here ends on DFT's own forces (at most 0.06 eV/Å, or 0.08 in the other relaxed methods). PBEsol's values for the lone adatom are from another structure, which another search had chosen, and which is 0.06 eV lower in that method. rev-vdW-DF2's values for the lone adatom are from another structure, which another search had chosen, and which is 0.10 eV lower in that method. The lone adatom was relaxed from a structure that another search had found.", "definitions": "On the learned potentials most of this metal's clusters break bonds of this surface, so flat and heaped ones aren't compared. The energies are of the lowest structure that was met by relaxing clusters onto the surface, and include any reaction, so the binding against free atoms is only a lower bound. A positive binding is a gain.", "known_errors": "This method missed our own marks against measurements. In r²SCAN+rVV10, dimers' binding on metals had a median error of 47% (0.09 eV; always guessing the measured median gives 34%), too strong in 6 of 14, with the right sign in 10 of 11 changes over 0.1 eV. Lone atoms' binding, nearly all on metals, had a median error of 26% (0.53 eV; always guessing the measured median gives 15%), too strong in 21 of 26, with the right sign in 48 of 62 changes over 0.1 eV. Whether the flat cluster of six is the lower gave the observed wetting in 50 of 59 pairs, and wrongly said 'wets' in 9 and 'does not wet' in 0, while guessing that metals alone are wetted gets 50. No nitride, silica or passivated face was among these. A search of twice the effort from another seed, on 5 random pairs of this sort, ended over 0.1 eV lower for 3 of 10 structures and as much higher for 1 (by at most 0.6 eV, or 4% of that one's binding against free atoms).", "doubts": ["Some of these results are doubtful; see the notes after them."], "energies_eV": {"binding per atom, against lone adatoms": {"r²SCAN+rVV10": 0.48, "PBEsol": 0.44, "rev-vdW-DF2": 0.48, "HSE06+D3(BJ)": 0.6}, "energy per atom over the bulk metal": {"r²SCAN+rVV10": 2.95, "PBEsol": 2.43, "rev-vdW-DF2": 2.96}, "binding per atom, against free atoms": {"r²SCAN+rVV10": 5.01, "PBEsol": 6.36, "rev-vdW-DF2": 5.12, "HSE06+D3(BJ)": 4.73}}, "agreement_on_the_sign": {"binding per atom, against lone adatoms": "all 4 methods agree"}, "structures_in_r²SCAN+rVV10": {"surface_cell_ang": [[11.53, 0.0], [-5.77, 9.99]], "lowest": {"shape": "a line", "raised_atoms": 0, "distances_between_neighbours_ang": [2.87], "each_atom's_nearest_in_the_slab_ang": ["Si 2.43, Si 2.43, Si 2.44, Si 2.48, Si 2.50, Si 2.60", "Si 2.38, Si 2.47, Si 2.49, Si 2.50, Si 2.53, Si 2.59"], "heights_over_the_clean_slab's_highest_atom_but_H_ang": [-1.24, -2.54], "largest_move_of_a_slab_atom_but_H_ang": 0.88, "atoms'_Hirshfeld_moments_muB": [0.0, 0.0], "moment_of_the_cell_muB": 0.0, "highest_filled_and_lowest_empty_level_on_the_mesh_from_the_vacuum_eV": [-4.65, -4.18], "binding_within_the_cluster_lifted_off_and_frozen_eV": 1.1, "binding_of_that_frozen_cluster_to_the_slab_eV": 8.91, "distance_to_its_periodic_image_ang": 9.3, "atoms_from_its_middle_ang": ["Re 0.97 -0.83 0.65", "Re -0.97 0.83 -0.65"], "nearest_slab_atoms_ang": ["Si -0.82 -1.54 -0.84", "Si 3.20 -1.68 1.11", "Si 1.02 1.60 0.81", "Si 1.04 1.98 -1.52", "Si -0.90 -1.82 1.94", "Si -3.17 1.83 -1.26", "Si 1.16 -2.78 2.20", "Si -0.95 0.46 1.83", "Si -1.05 2.94 -2.05", "Si 0.99 -0.29 -1.98", "Si -2.91 -0.32 -2.00", "Si 2.98 0.49 1.84", "Si -2.94 1.67 1.02", "Si 2.96 -1.50 -1.19"]}}, "states_in_HSE06+D3(BJ)": {"lowest": {"moment_of_the_cell_muB": 0.0, "highest_filled_and_lowest_empty_level_on_the_mesh_from_the_vacuum_eV": [-4.81, -3.99]}, "clean slab": {"band_edges_from_the_vacuum_on_a_3x3_mesh_through_Gamma_eV": [-5.15, -3.44]}}, "lone_adatom": {"binding_against_the_free_atom_eV": {"r²SCAN+rVV10": 4.52, "PBEsol": 5.92, "rev-vdW-DF2": 4.63, "HSE06+D3(BJ)": 4.13}, "in_r²SCAN+rVV10": {"each_atom's_nearest_in_the_slab_ang": ["Si 2.39, Si 2.45, Si 2.45, Si 2.45, Si 2.69, Si 2.69"], "heights_over_the_clean_slab's_highest_atom_but_H_ang": [-1.56], "largest_move_of_a_slab_atom_but_H_ang": 0.1, "atoms'_Hirshfeld_moments_muB": [0.4], "moment_of_the_cell_muB": 1.0, "work_function_eV": 4.1}}, "free_atom's_unpaired_electrons": {"r²SCAN+rVV10": 5.0, "PBEsol": 5.0, "rev-vdW-DF2": 5.0, "HSE06+D3(BJ)": 5.0}, "bulk_metal_cohesive_energy_eV": {"r²SCAN+rVV10": 7.96, "PBEsol": 8.79, "rev-vdW-DF2": 8.08}, "clean_slab_in_r²SCAN+rVV10": {"band_edges_from_the_vacuum_on_a_3x3_mesh_through_Gamma_eV": [-4.92, -3.63]}, "notes_on_the_results": {"doubts": ["The lone adatom lies 1.6 Å below the slab's highest atom but H, and so in the surface or a hollow of it.", "An atom of the lowest cluster lies 2.5 Å below the slab's highest atom but H, and so in the surface or a hollow of it.", "The cluster that the energies use lies wholly beneath the slab's top layer, so they say nothing of how the metal binds to this surface or wets it.", "On the learned potentials, bonds of the slab parted under 100% of the clusters of four that were let down on it. Such structures are many, so a lower one may well have been missed, for the lone adatom too."]}, "run_times": ["relaxations with a learned potential, and not DFT, 3 runs (73 to 74 atoms): 3 to 16 s each on one shared H100.", "search for a cluster's structures on the learned potential PET-MAD-S v1.6.0, 2 runs (73 to 74 atoms): 602 to 993 s each on 8 vCPUs (AMD EPYC).", "search for a cluster's structures on the learned potential PET-OMat-S v1.0.0, 2 runs (73 to 74 atoms): 485 to 609 s each on 8 vCPUs (AMD EPYC, Intel Xeon).", "r²SCAN+rVV10 points of a first look at a cluster, in the DFT code, 9 runs (73 to 74 atoms): 83 to 345 s each on 8 vCPUs (AMD EPYC, Intel Xeon).", "r²SCAN+rVV10 points of a first look at a cluster (first steps chosen on PET-MAD-S v1.6.0, corrected to them), in the DFT code, 4 runs (73 to 74 atoms): 110 to 219 s each on 8 vCPUs (AMD EPYC, AMD EPYC 9755, Intel Xeon).", "r²SCAN+rVV10 points of a first look at a cluster (first steps chosen on PET-OMat-S v1.0.0, corrected to them), in the DFT code, 3 runs (73 to 74 atoms): 104 to 254 s each on 8 vCPUs (AMD EPYC, Intel Xeon).", "r²SCAN+rVV10 points that relax a cluster (first steps chosen on PET-OMat-S v1.0.0, corrected to them), in the DFT code (74 atoms): 72 s on 8 vCPUs (Intel Xeon).", "r²SCAN+rVV10 points that relax a cluster, in the DFT code, 3 runs (73 to 74 atoms): 33 to 140 s each on 8 vCPUs (AMD EPYC 9755).", "r²SCAN+rVV10 points that relax a cluster (first steps chosen on PET-MAD-S v1.6.0, corrected to them), in the DFT code, 3 runs (73 to 74 atoms): 67 to 569 s each on 8 vCPUs (AMD EPYC 9755, Intel Xeon).", "r²SCAN+rVV10 points that relax a cluster, with the search for lower states, in the DFT code, 2 runs (73 to 74 atoms): 754 to 1,258 s each on 16 vCPUs (Intel Xeon, Intel Xeon Platinum 8259CL).", "search for a cluster's structures at the lone adatom's depth, on the learned potential PET-MAD-S v1.6.0 (74 atoms): 99 s on 16 vCPUs (AMD EPYC).", "search for a cluster's structures at the lone adatom's depth, on the learned potential PET-OMat-S v1.0.0 (74 atoms): 81 s on 16 vCPUs (Intel Xeon).", "r²SCAN+rVV10 points of a first look at a cluster (first steps chosen on PET-MAD-S v1.6.0, corrected to them), in the DFT code, 2 runs (74 atoms): 23 to 33 s each on one H100.", "r²SCAN+rVV10 points of a first look at a cluster (first steps chosen on PET-OMat-S v1.0.0, corrected to them), in the DFT code, 2 runs (74 atoms): 23 to 28 s each on one H100.", "r²SCAN+rVV10 points that relax a cluster (first steps chosen on PET-OMat-S v1.0.0, corrected to them), in the DFT code, 2 runs (74 atoms): 19 to 26 s each on one H100.", "r²SCAN+rVV10 points that relax a cluster, with the search for lower states (first steps chosen on PET-OMat-S v1.0.0, corrected to them), in the DFT code (74 atoms): 48 s on one H100.", "PBEsol points that relax a cluster, with the search for lower states (first steps chosen on PET-OMat-S v1.0.0, corrected to them), in the DFT code (74 atoms): 25 s on one H100.", "rev-vdW-DF2 points that relax a cluster, with the search for lower states (first steps chosen on PET-OMat-S v1.0.0, corrected to them), in the DFT code (74 atoms): 35 s on one H100.", "HSE06+D3(BJ) single point of a cluster on its slab, with the search for lower states, in the DFT code, 2 runs (73 to 74 atoms): 32 to 47 s each on one H100.", "r²SCAN+rVV10 single points of a cluster lifted off its slab, with the search for lower states, in the DFT code (2 atoms): 17 s on one H100.", "r²SCAN+rVV10 relaxation of a clean slab (72 atoms): 62 s on 16 vCPUs (AMD EPYC).", "test of whether clusters break a slab's bonds, on the learned potential PET-MAD-S v1.6.0 (76 atoms): 170 s on 4 vCPUs (Intel Xeon).", "test of whether clusters break a slab's bonds, on the learned potential PET-OMat-S v1.0.0 (76 atoms): 142 s on 4 vCPUs (Intel Xeon).", "drawing of a cluster's random starts, 5 runs (73 to 75 atoms): 2 to 5 s each on 4 vCPUs (AMD EPYC, Intel Xeon).", "PBEsol relaxation of a clean slab, 2 runs (72 atoms): 11 to 63 s each on 16 vCPUs (AMD EPYC).", "PBEsol points that relax a cluster, with the search for lower states, in the DFT code (73 atoms): 108 s on 16 vCPUs (Intel Xeon 6975P-C).", "rev-vdW-DF2 relaxation of a clean slab, 2 runs (72 atoms): 18 to 55 s each on 16 vCPUs (AMD EPYC).", "rev-vdW-DF2 points that relax a cluster, with the search for lower states, in the DFT code (73 atoms): 189 s on 16 vCPUs (AMD EPYC 9755).", "HSE06+D3(BJ) single point of a cluster on its slab, with the search for lower states, in the DFT code (73 atoms): 272 s on 32 vCPUs (AMD EPYC).", "r²SCAN+rVV10 points that relax a cluster, with the search for lower states, in the DFT code (73 atoms): 19 s on one H100.", "PBEsol points that relax a cluster, with the search for lower states, in the DFT code (73 atoms): 22 s on one H100.", "rev-vdW-DF2 points that relax a cluster, with the search for lower states, in the DFT code (73 atoms): 25 s on one H100.", "r²SCAN+rVV10 single point of a clean slab, with the search for lower states, in the DFT code (72 atoms): 60 s on 16 vCPUs (AMD EPYC).", "r²SCAN+rVV10 states of a free atom in the DFT code (1 atoms): 32 s on 8 vCPUs (AMD EPYC).", "r²SCAN+rVV10 relaxation of a bulk metal in the DFT code (2 atoms): 18 s on 8 vCPUs (AMD EPYC).", "r²SCAN+rVV10 single point of a clean slab, for its band edges, in the DFT code (72 atoms): 10 s on one H200.", "PBEsol single point of a clean slab, with the search for lower states, in the DFT code (72 atoms): 51 s on 16 vCPUs (AMD EPYC).", "PBEsol states of a free atom in the DFT code (1 atoms): 14 s on 8 vCPUs (AMD EPYC).", "PBEsol relaxation of a bulk metal in the DFT code (2 atoms): 11 s on 8 vCPUs (AMD EPYC).", "rev-vdW-DF2 single point of a clean slab, with the search for lower states, in the DFT code (72 atoms): 53 s on 16 vCPUs (AMD EPYC).", "rev-vdW-DF2 states of a free atom in the DFT code (1 atoms): 25 s on 8 vCPUs (AMD EPYC).", "rev-vdW-DF2 relaxation of a bulk metal in the DFT code (2 atoms): 15 s on 8 vCPUs (AMD EPYC).", "HSE06+D3(BJ) single point of a clean slab, with the search for lower states, in the DFT code (72 atoms): 27 s on one H200.", "HSE06+D3(BJ) states of a free atom in the DFT code (1 atoms): 29 s on 8 vCPUs (AMD EPYC).", "HSE06+D3(BJ) single point of a clean slab, for its band edges, in the DFT code (72 atoms): 11 s on one H100."]}